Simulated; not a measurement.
{"formula": "Y6Ir2Ge", "space_group": "Immm", "property": "Bader charges", "method": {"name": "r²SCAN, with Bader's analysis of the density", "program": "our DFT code", "known_error": "In our tests on over 100 crystals, our DFT code's and VASP's mean charges of an element differed by 0.01 e in the median, and by about 0.3 e at most, in perchlorates, where our DFT code's match a calculation with all the electrons."}, "notes": ["Sites are numbered by element in the order of the structure's list, and are given only where an element's atoms differ by 0.05 e or more.", "A Bader charge is not an oxidation state: in a salt it's usually smaller, and in an alloy it also counts how the atoms share the space.", "Our own script averages the atoms' charges, and gives any maximum of the density on a bond between two like atoms of a non-metal or metalloid to those atoms.", "Electrons between the atoms, as in an electride, count as an atom's unless the density has a maximum there.", "The values leave out spin–orbit coupling."], "structure": {"cell": {"a": 9.424, "b": 9.605, "c": 10.165}, "sites": [["Y", "8l", 0, 0.3017, 0.2391], ["Y", "8m", 0.1894, 0, 0.1686], ["Y", "8n", 0.2769, 0.3226, 0], ["Ir", "4g", 0, 0.1661, 0], ["Ir", "4i", 0, 0, 0.3725], ["Ge", "2b", 0, 0.5, 0.5], ["Ge", "2d", 0.5, 0, 0.5]], "relaxed_in": "r²SCAN", "starting_structure": "a guess, made by putting other elements into a known structure and scaling its cell"}, "values": {"mean_charges_e": {"Y": 1.23, "Ir": -2.58, "Ge": -2.22}, "charges_of_unlike_sites_e": {"Y1": 0.94, "Y2": 1.36, "Y3": 1.39, "Ge1": -2.38, "Ge2": -2.06}, "mean_basin_volumes_Å3": {"Y": 20.7, "Ir": 33.1, "Ge": 39.8}}, "ground_state": {"method": "r²SCAN", "program": "our DFT code", "energy_above_hull_meV_per_atom": 95, "magnetic_order": "none"}, "run_times": {"this_property": ["Our DFT code, r²SCAN single point with Bader charges (18 atoms, 192 k-points): 15 s on 16 vCPUs (AMD EPYC)."]}}